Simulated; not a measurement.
{"formula": "RbUO2(AsO4)", "space_group": "C2/c", "property": "orbital make-up of the electronic states", "method": {"name": "r²SCAN, with Löwdin's projections of the states", "program": "our DFT code", "known_error": "In our tests on 61 crystals, our DFT code and VASP agreed within 0.05 eV on a centre and 1 point on a share nine times in ten, but another choice of orbitals often changes a share by 10 to 60% of itself, and typically moves a centre by 0.1 eV, or by 0.3 for an early metal's d and 0.7 for a metal's p."}, "notes": ["Our DFT code projects the states on free atoms' orbitals, made orthogonal by Löwdin's method, and our own script averages over energy, so counts and shares are approximate.", "A shell's centre is the mean energy of the middle 80% of its filled states, over all its element's atoms, and its marks are the means around their 10% and 90% points. Its count includes its share of the bonds, so a formally empty shell has one too.", "What a shell has below the lowest energy that is counted, as in the 2s bands of N, O and F, is left out, so its count can be short.", "Energies are from the valence-band top, and states are counted down to −12 eV, or −17 for Rb 4p and As 4s. A shell may have gaps between its marks, so its centre is a mean and needn't be a level. Weight in a distant band can pull a mark far out, and the centre too.", "In reality the 5f states of U are much changed by spin–orbit coupling and by correlation, which are left out, so their figures are only a rough guide.", "The shares of the highest filled and the lowest empty state are means over any states that are degenerate with them. Those within 0.3 eV can differ, since a flatter band nearby can outweigh that state.", "The rest of the states lies in shells that aren't named, such as most elements' outer s, or in no orbital, as between the atoms. Most metals' empty p shells aren't projected on, so their neighbours' counts and shares take in part of that weight.", "The d shell of U is wide enough to take in part of the neighbours' states, so its weight in the filled states can be too high.", "These states are calculated without spin–orbit coupling, which would split Rb 4p.", "The remaining notes are on the crystal's structure and ground state.", "Where empty 5f levels set the gap, that in r²SCAN can be far narrower than a hybrid functional's, and we haven't tested it against measurement.", "With spin–orbit coupling a gap in r²SCAN is usually too narrow, so it needn't be nearer the real one than the gap without."], "structure": {"cell": {"a": 7.228, "b": 9.391, "c": 10.122, "beta": 98.66}, "sites": [["Rb", "4e", 0, 0.0504, 0.25], ["U", "4c", 0.25, 0.25, 0], ["As", "4e", 0, 0.4707, 0.25], ["O", "8f", 0.0308, 0.1576, 0.9636], ["O", "8f", 0.1386, 0.3682, 0.1695], ["O", "8f", 0.1441, 0.4274, 0.857]], "relaxed_in": "r²SCAN", "starting_structure": "a guess, made by putting other elements into another crystal's structure, and relaxing or resizing it with learned potentials"}, "values": {"filled_shells": {"Rb 4p": {"electrons_per_atom": 6.0, "centre_eV": -8.42, "lower_mark_eV": -8.5, "upper_mark_eV": -8.2}, "U 6d": {"electrons_per_atom": 1.7, "centre_eV": -3.24, "lower_mark_eV": -6.3, "upper_mark_eV": -2.0}, "U 5f": {"electrons_per_atom": 2.6, "centre_eV": -1.69, "lower_mark_eV": -3.8, "upper_mark_eV": -0.2}, "As 4s": {"electrons_per_atom": 0.5, "centre_eV": -8.26, "lower_mark_eV": -11.3, "upper_mark_eV": -7.7}, "As 4p": {"electrons_per_atom": 1.1, "centre_eV": -4.66, "lower_mark_eV": -5.4, "upper_mark_eV": -2.7}, "O 2p": {"electrons_per_atom": 4.7, "centre_eV": -2.23, "lower_mark_eV": -5.3, "upper_mark_eV": -0.7}}, "shares_within_0.3_eV_of_the_valence_band_top_percent": {"O 2p": 66, "U 5f": 25, "the rest": 8}, "shares_within_0.3_eV_of_the_conduction_band_bottom_percent": {"U 5f": 95, "O 2p": 3, "the rest": 1}, "shares_of_the_highest_filled_state_percent": {"O 2p": 70, "U 5f": 23, "the rest": 8}, "shares_of_the_lowest_empty_state_percent": {"U 5f": 99}}, "ground_state": {"method": "r²SCAN", "program": "our DFT code", "energy_above_hull_meV_per_atom": 0, "magnetic_order": "none"}, "notes_on_the_results": {"notes": ["The highest energy at which Rb 4p holds most of the states is −8.20 eV, with no empty range between that and the next filled states."]}, "run_times": {"this_property": ["Our DFT code, r²SCAN single point with density of states (18 atoms, 75 k-points, 600-point k-mesh for the density of states): 45 s on 16 vCPUs (Intel Xeon)."]}}